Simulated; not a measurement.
{"subject": "Segregation of W to the (10-13)[1-210] symmetric tilt boundary of Ru (hcp)", "series": ["Guests at the (10-13)[1-210] symmetric tilt boundary of Ru (hcp), in which the guest changes", "W at the grain boundaries of Ru (hcp), in which the boundary changes", "W at the (10-13)[1-210] symmetric tilt boundary of hcp metals, in which the host changes"], "method": "Plane-wave PAW r²SCAN, at a cutoff of 450 eV, with no spin–orbit coupling, zero-point energy or entropy. The periodic cell has 132 sites and one guest for every 0.67 nm² of the boundary, 8.1 Å from its images. Its size is fixed, and its second boundary, whose atoms are held, is 13.5 Å away. The learned potential PET-MAD proposed forms at the boundary from 22 starts. r²SCAN relaxed 7 of those forms, mostly the likeliest to be lowest. The perfect crystal, in a cell of 96 sites, was searched likewise. The starts had the guest both on sites and in holes, and an atom that it replaces goes to the perfect crystal. A guest beside a vacancy wasn't tried, and a large one may lie lower there. Relaxations ran to 0.015 eV/Å, looser than the program's default, on 6 k-points with a Gaussian smearing of 0.25 eV. Each energy is a single point on 30 k-points, at a smearing of 0.15 eV, with a search for lower electronic states, extrapolated to no smearing. In those the program solves a few k-points and interpolates to the rest, which isn't its default, and the search's trials take a coarser mesh. The other cells' meshes are about as dense. The other methods are such single points on r²SCAN's lowest structures, scaled to their own volume of Ru: PBEsol (360 eV, lengths × 0.9954) and RPBE (360 eV, lengths × 1.0116). Neighbours are an element's atoms up to 1.25 times as far as its nearest. A segregation energy is a form's energy less that of the guest's lowest form in the perfect crystal, so a negative one means that the boundary binds it. Whether the guest would dissolve or precipitate isn't tested.", "known_errors": "In our tests on 14 cases in metals, twice the area moved the lowest segregation energy by 0.04 eV on average (6% of the mean size, and at most 0.20 eV), and the change in the work of separation by 0.05 eV on average (5% of the mean size, and at most 0.39 eV). Harder searches on other potentials found a form over 0.05 eV lower, in the bulk or at the boundary, in none of 40 random cases, and on the faces in 1 of 40.", "lab_check": "This sort missed its lab check, of segregation energies in metals. Differences between guests' enthalpies in one metal were off by 0.43 eV, or 139% of their measured size. The median of three of our higher-energy boundaries stood for a polycrystal. Ours is the lowest site's energy at 0 K, while a measurement is made hot, and averages over many sites.", "clean_boundary": {"method": "r²SCAN", "crystal": "hcp", "disorientation_deg": 62.47, "energy_J_m2": 0.772, "excess_volume_A": 0.11, "work_of_separation_J_m2": 5.85, "roomiest_hole_radius_A": 2.06, "roomiest_hole_radius_in_the_bulk_A": 1.89, "repeat_in_coincidence_cells": 1, "found_by": "A search of 1,768 trials on interatomic potentials, ranked by the learned PET-MAD, varied the grains' slide, the boundary's number of atoms and its repeat, at the crystal's composition. r²SCAN relaxed the lowest candidates, and this is the lowest of those that ended soundly, or the simplest that ties with it."}, "in_the_perfect_crystal": [{"form": "in place of Ru", "r²SCAN": {"site_without_the_guest": {"neighbours": "12 Ru at a mean 2.67 Å", "Voronoi_volume_A3": 13.5}, "guest_to_neighbours_A": {"Ru": [2.65, 2.65, 2.65, 2.65, 2.65, 2.65, 2.72, 2.72, 2.72, 2.72, 2.72, 2.72]}, "guest_Voronoi_volume_A3": 13.7, "largest_move_of_the_host_A": 0.02, "guest_Bader_charge_e": 0.91}}], "at_the_boundary": [{"form": "in place of Ru, on the plane (the roomiest site)", "such_places_per_nm2": 4.5, "r²SCAN": {"site_without_the_guest": {"neighbours": "12 Ru at a mean 2.73 Å", "Voronoi_volume_A3": 14.6}, "guest_to_neighbours_A": {"Ru": [2.72, 2.72, 2.73, 2.73, 2.73, 2.73, 2.74, 2.74, 2.76, 2.76, 2.76, 2.76]}, "guest_Voronoi_volume_A3": 14.8, "largest_move_of_the_host_A": 0.02, "guest_Bader_charge_e": 0.89, "segregation_energy_eV": -0.28}}, {"form": "in place of Ru, 1.3 Å from the plane", "such_places_per_nm2": 9.0, "r²SCAN": {"site_without_the_guest": {"neighbours": "12 Ru at a mean 2.69 Å", "Voronoi_volume_A3": 13.7}, "guest_to_neighbours_A": {"Ru": [2.61, 2.66, 2.66, 2.66, 2.67, 2.67, 2.71, 2.71, 2.72, 2.72, 2.79, 2.79]}, "guest_Voronoi_volume_A3": 13.8, "largest_move_of_the_host_A": 0.02, "guest_Bader_charge_e": 0.91, "segregation_energy_eV": -0.16}}, {"form": "in place of Ru, 2.3 Å from the plane", "such_places_per_nm2": 9.0, "r²SCAN": {"site_without_the_guest": {"neighbours": "12 Ru at a mean 2.69 Å", "Voronoi_volume_A3": 13.7}, "guest_to_neighbours_A": {"Ru": [2.6, 2.66, 2.67, 2.7, 2.71, 2.71, 2.71, 2.71, 2.73, 2.73, 2.74, 2.74]}, "guest_Voronoi_volume_A3": 13.9, "largest_move_of_the_host_A": 0.02, "guest_Bader_charge_e": 0.89, "segregation_energy_eV": -0.09}}, {"form": "in place of Ru, 3.6 Å from the plane", "such_places_per_nm2": 9.0, "r²SCAN": {"site_without_the_guest": {"neighbours": "12 Ru at a mean 2.68 Å", "Voronoi_volume_A3": 13.6}, "guest_to_neighbours_A": {"Ru": [2.64, 2.64, 2.65, 2.66, 2.66, 2.68, 2.71, 2.71, 2.73, 2.74, 2.74, 2.74]}, "guest_Voronoi_volume_A3": 13.8, "largest_move_of_the_host_A": 0.02, "guest_Bader_charge_e": 0.9, "segregation_energy_eV": -0.04}}, {"form": "in place of Ru, 1.3 Å from the plane", "such_places_per_nm2": 9.0, "r²SCAN": {"site_without_the_guest": {"neighbours": "11 Ru at a mean 2.65 Å", "Voronoi_volume_A3": 13.8}, "guest_to_neighbours_A": {"Ru": [2.5, 2.61, 2.65, 2.65, 2.65, 2.66, 2.71, 2.71, 2.74, 2.74, 2.74]}, "guest_Voronoi_volume_A3": 14.1, "largest_move_of_the_host_A": 0.03, "guest_Bader_charge_e": 0.89, "segregation_energy_eV": -0.01}}, {"form": "in place of Ru, 2.6 Å from the plane", "such_places_per_nm2": 9.0, "r²SCAN": {"site_without_the_guest": {"neighbours": "12 Ru at a mean 2.67 Å", "Voronoi_volume_A3": 13.5}, "guest_to_neighbours_A": {"Ru": [2.61, 2.61, 2.64, 2.64, 2.64, 2.66, 2.71, 2.71, 2.73, 2.73, 2.78, 2.79]}, "guest_Voronoi_volume_A3": 13.7, "largest_move_of_the_host_A": 0.04, "guest_Bader_charge_e": 0.92, "segregation_energy_eV": 0.01}}, {"form": "in place of Ru, on the plane (the tightest site)", "such_places_per_nm2": 4.5, "r²SCAN": {"site_without_the_guest": {"neighbours": "12 Ru at a mean 2.67 Å", "Voronoi_volume_A3": 13.4}, "guest_to_neighbours_A": {"Ru": [2.63, 2.64, 2.64, 2.64, 2.64, 2.64, 2.72, 2.72, 2.72, 2.72, 2.72, 2.72]}, "guest_Voronoi_volume_A3": 13.6, "largest_move_of_the_host_A": 0.02, "guest_Bader_charge_e": 0.87, "segregation_energy_eV": 0.1}}], "lowest_form": {"segregation_energy_eV": {"r²SCAN": -0.28, "PBEsol": -0.31, "RPBE": -0.25}, "agreement": "The methods agree on the sign. In r²SCAN, PBEsol and RPBE the boundary binds the guest. They span 0.06 eV, or 19% of the largest."}, "cohesion": {"method": "The cell is parted at the weakest cut that was found for the clean boundary (others may be as weak) by 13 Å of vacuum, with a dipole correction, and relaxed. The change in the work of separation is the guest's energy on the faces less that in its lowest form at the boundary (Rice and Wang's measure), so a positive one strengthens it and a negative one embrittles it. This is ideal brittle parting, with no plasticity, and it matters only as far as the guest gathers there. r²SCAN relaxed 4 of the potential's forms on the faces.", "lab_check": "This sort passed its lab check, of the sign of a guest's effect on cohesion in metals. Most of those measurements are loose, and the size of the change is unchecked.", "doubts": ["Some of these results are doubtful; see the notes after them."], "with_the_guest_in_its_lowest_form_on_or_just_under_either_face": {"form": "in place of Ru, 1.2 Å beneath the outermost plane of a face", "r²SCAN": {"site_without_the_guest": {"neighbours": "11 Ru at a mean 2.66 Å", "Voronoi_volume_A3": 14.8}, "guest_to_neighbours_A": {"Ru": [2.57, 2.57, 2.58, 2.58, 2.66, 2.69, 2.69, 2.73, 2.73, 2.78, 2.78]}, "guest_Voronoi_volume_A3": 14.8, "largest_move_of_the_host_A": 0.06, "guest_Bader_charge_e": 0.91, "change_in_work_function_eV": -0.04, "segregation_energy_eV": -0.26}, "change_in_work_of_separation_eV_per_guest": {"r²SCAN": 0.02, "PBEsol": 0.05, "RPBE": 0.02}, "at_this_coverage": {"r²SCAN": {"J_m2": 0.0, "percent_of_the_clean_work": 0.1}}, "agreement": "In r²SCAN, PBEsol and RPBE the value is within 0.05 eV of zero."}, "with_the_guest_left_where_that_cut_finds_it": {"form": "in place of Ru, 0.2 Å beneath the outermost plane of a face", "r²SCAN": {"site_without_the_guest": {"neighbours": "7 Ru at a mean 2.61 Å"}, "guest_to_neighbours_A": {"Ru": [2.5, 2.5, 2.56, 2.63, 2.63, 2.7, 2.7]}, "largest_move_of_the_host_A": 0.05, "guest_Bader_charge_e": 0.67, "change_in_work_function_eV": -0.06, "segregation_energy_eV": 0.29}, "change_in_work_of_separation_eV_per_guest": {"r²SCAN": 0.57, "PBEsol": 0.54, "RPBE": 0.59}, "at_this_coverage": {"r²SCAN": {"J_m2": 0.14, "percent_of_the_clean_work": 2.3}}, "agreement": "The methods agree on the sign. In r²SCAN, PBEsol and RPBE it raises the work of this parting, which isn't the easiest. They span 0.05 eV, or 8% of the largest."}, "notes_on_the_results": {"doubts": ["In r²SCAN, on the faces, the cell without the guest is magnetic, which may be an artefact."]}}, "structure": {"about": "The lowest form at the boundary, relaxed in r²SCAN, in Å, from the guest outwards. The boundary is normal to z.", "cell": [[8.112, 0.0, 0.0], [4.056, 8.217, 0.0], [0.0, 0.0, 26.949]], "atoms": "W 0.00 0.00 0.00; Ru 2.72 -0.05 0.00; Ru -2.72 -0.05 0.00; Ru -1.35 0.41 2.33; Ru -1.35 0.41 -2.33; Ru 1.36 0.41 2.33; Ru 1.36 0.41 -2.33; Ru 0.00 2.44 -1.26; Ru 0.00 2.44 1.26; Ru -1.34 -2.00 -1.34; Ru -1.34 -2.00 1.34; Ru 1.35 -2.00 -1.34; Ru 1.35 -2.00 1.34; Ru 0.00 -3.82 0.00; Ru -2.69 2.42 -1.26; Ru -2.69 2.42 1.26; Ru 2.70 2.42 1.26; Ru 2.70 2.42 -1.26; Ru 0.00 -1.60 3.57; Ru 0.00 -1.60 -3.57; Ru 0.00 2.15 3.84; Ru 0.00 2.15 -3.84; Ru -2.71 -3.83 0.00; Ru 4.06 0.41 2.32; Ru 4.06 0.41 -2.32; Ru -4.05 -1.99 1.33; Ru -4.05 -1.99 -1.33; Ru -2.70 -1.60 3.58; Ru -2.70 -1.60 -3.58; Ru 2.71 -1.60 3.58; Ru 2.71 -1.60 -3.58; Ru 0.00 -4.05 2.62; Ru 0.00 -4.05 -2.62; Ru -2.70 2.16 3.85; Ru -2.70 2.16 -3.85; Ru 2.71 2.16 3.85; Ru 2.71 2.16 -3.85; Ru -1.35 0.16 -5.01; Ru -1.35 0.16 5.01; Ru 1.35 0.16 -5.01; Ru 1.35 0.16 5.01; Ru -2.70 -4.04 -2.63; Ru -2.70 -4.04 2.63; Ru -1.35 -3.61 4.82; Ru -1.35 -3.61 -4.82; Ru 1.35 -3.61 4.82; Ru 1.36 -3.61 -4.82; Ru 4.06 0.16 5.01; Ru 4.06 0.16 -5.01; Ru 0.00 -1.83 6.23; Ru 0.00 -1.83 -6.23; Ru -5.40 -3.83 0.00; Ru -1.35 2.60 6.03; Ru 1.35 2.60 6.03; Ru -1.35 2.60 -6.04; Ru 1.36 2.60 -6.04; Ru -2.70 -1.83 6.23; Ru -2.70 -1.83 -6.23; Ru 2.71 -1.83 6.23; Ru 2.71 -1.83 -6.23; Ru -5.41 -4.04 -2.63; Ru -5.41 -4.04 2.63; Ru -4.05 -3.61 -4.82; Ru -4.05 -3.61 4.82; Ru 0.00 0.61 7.25; Ru 0.00 0.60 -7.25; Ru 4.06 2.60 6.04; Ru 4.06 2.60 -6.04; Ru -2.70 0.61 7.25; Ru -2.70 0.60 -7.25; Ru 2.71 0.61 7.25; Ru 2.71 0.60 -7.25; Ru -1.35 -3.83 -7.44; Ru 1.35 -3.83 -7.44; Ru -1.35 -3.83 7.44; Ru 1.35 -3.83 7.44; Ru -1.35 -1.39 8.48; Ru 1.36 -1.39 8.48; Ru -1.35 -1.39 -8.48; Ru 1.36 -1.39 -8.48; Ru -1.35 2.38 8.66; Ru 1.35 2.38 8.66; Ru -1.35 2.38 -8.66; Ru 1.35 2.38 -8.66; Ru -4.05 -3.83 -7.44; Ru -4.05 -3.83 7.44; Ru -4.05 -1.39 8.48; Ru -4.05 -1.39 -8.48; Ru 4.06 2.38 8.66; Ru 4.06 2.38 -8.66; Ru 0.00 0.37 9.90; Ru 0.00 0.37 -9.90; Ru 0.00 -3.38 9.64; Ru 0.00 -3.38 -9.64; Ru -2.70 0.37 9.90; Ru -2.70 0.37 -9.90; Ru 2.71 0.37 9.90; Ru 2.70 0.37 -9.90; Ru -2.70 -3.38 9.64; Ru -2.70 -3.38 -9.64; Ru 0.00 2.81 10.86; Ru 0.00 2.81 -10.86; Ru 1.35 -1.64 11.15; Ru -1.35 -1.64 11.15; Ru -1.35 -1.64 -11.15; Ru 1.35 -1.64 -11.15; Ru 2.71 2.81 10.86; Ru 2.71 2.81 -10.86; Ru -5.41 -3.38 9.64; Ru -5.41 -3.38 -9.64; Ru -4.06 -1.64 11.15; Ru -4.06 -1.64 -11.16; Ru -1.35 0.76 12.14; Ru 1.35 0.76 12.14; Ru -1.35 0.76 -12.14; Ru 1.35 0.76 -12.14; Ru 5.41 2.81 10.86; Ru 5.41 2.81 -10.86; Ru 0.00 -3.66 12.22; Ru 0.00 -3.66 -12.22; Ru 4.06 0.76 12.14; Ru 4.06 0.76 -12.14; Ru -2.70 -3.66 12.22; Ru -2.70 -3.66 -12.22; Ru 0.00 -1.18 13.47; Ru 0.00 2.59 13.47; Ru -2.70 -1.18 13.47; Ru 2.71 -1.18 13.47; Ru -5.41 -3.66 12.22; Ru -5.41 -3.66 -12.22; Ru -2.70 2.59 13.47; Ru 2.71 2.59 13.47"}, "run_times": ["relaxations with the learned potential PET-MAD, which propose the guest's sites, 3 runs (96 to 132 atoms): 101 to 122 s each on 16 vCPUs (AMD EPYC, Intel Xeon).", "r²SCAN relaxation, 14 runs (96 to 132 atoms): 79 to 957 s each on 8 vCPUs (AMD EPYC, Intel Xeon).", "r²SCAN single point, with a search for lower electronic states, in the DFT code, 2 runs (96 atoms): 659 to 1,016 s each on 8 vCPUs (AMD EPYC).", "PBEsol stresses of the perfect crystal, for its lattice, in the DFT code (2 atoms): 13 s on 16 vCPUs (AMD EPYC).", "PBEsol single point, with a search for lower electronic states, in the DFT code, 2 runs (96 atoms): 295 to 507 s each on 8 vCPUs (AMD EPYC).", "RPBE stresses of the perfect crystal, for its lattice, in the DFT code (2 atoms): 13 s on 16 vCPUs (AMD EPYC).", "RPBE single point, with a search for lower electronic states, in the DFT code, 2 runs (96 atoms): 255 to 516 s each on 8 vCPUs (AMD EPYC).", "r²SCAN single point, with a search for lower electronic states, in the DFT code, 8 runs (132 atoms): 754 to 1,216 s each on 16 vCPUs (AMD EPYC, Intel Xeon).", "PBEsol single point, with a search for lower electronic states, in the DFT code (132 atoms): 457 s on 16 vCPUs (AMD EPYC).", "PBEsol single point, with a search for lower electronic states, in the DFT code, 4 runs (132 atoms): 26 to 39 s each on one H200.", "RPBE single point, with a search for lower electronic states, in the DFT code (132 atoms): 373 s on 16 vCPUs (AMD EPYC).", "RPBE single point, with a search for lower electronic states, in the DFT code, 4 runs (132 atoms): 26 to 37 s each on one H200.", "r²SCAN relaxation, 5 runs (132 atoms): 303 to 678 s each on 16 vCPUs (AMD EPYC, Intel Xeon).", "r²SCAN single point, with a search for lower electronic states, in the DFT code, 4 runs (132 atoms): 160 to 284 s each on one H200."]}